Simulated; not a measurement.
{"formula": "La5IrGe2", "space_group": "Pnma", "property": "Bader charges", "method": {"name": "r²SCAN, with Bader's analysis of the density", "program": "our DFT code", "known_error": "In our tests on over 100 crystals, our DFT code's and VASP's mean charges of an element differed by 0.01 e in the median, and by about 0.3 e at most, in perchlorates, where our DFT code's match a calculation with all the electrons."}, "notes": ["Sites are numbered by element in the order of the structure's list, and are given only where an element's atoms differ by 0.05 e or more.", "A Bader charge is not an oxidation state: in a salt it's usually smaller, and in an alloy it also counts how the atoms share the space.", "Our own script averages the atoms' charges, and gives any maximum of the density on a bond between two like atoms of a non-metal or metalloid to those atoms.", "Electrons between the atoms, as in an electride, count as an atom's unless the density has a maximum there.", "The values leave out spin–orbit coupling."], "caution": "The crystal's structure or ground state is in some doubt; see the notes after the results.", "values": {"mean_charges_e": {"La": 1.21, "Ir": -2.23, "Ge": -1.92}, "charges_of_unlike_sites_e": {"La1": 1.17, "La2": 1.4, "La3": 1.31, "La4": 1.09}, "mean_basin_volumes_Å3": {"La": 25.6, "Ir": 34.2, "Ge": 36.0}}, "structure": {"cell": {"a": 12.734, "b": 8.982, "c": 8.195}, "sites": [["La", "4c", 0.0004, 0.25, 0.0412], ["La", "4c", 0.215, 0.25, 0.3259], ["La", "4c", 0.293, 0.25, 0.846], ["La", "8d", 0.0706, 0.03, 0.6783], ["Ir", "4c", 0.4846, 0.25, 0.0664], ["Ge", "8d", 0.1716, 0.5056, 0.0542]], "relaxed_in": "r²SCAN", "starting_structure": "a guess, made by putting other elements into another crystal's structure, and relaxing or resizing it with learned potentials"}, "ground_state": {"method": "r²SCAN", "program": "our DFT code", "energy_above_hull_meV_per_atom": 0, "magnetic_order": "ferromagnetic", "kind_of_order_is_decided_in_this_method": false}, "notes_on_the_results": {"notes": ["The remaining notes are on the crystal's structure and ground state.", "The magnetic order is undecided, since a rougher run with opposed spins, which are slight within the atomic spheres, ended near or below parallel spins and wasn't followed up. DFT often gives a metal weak moments that the real one lacks, so this one's may not be real."]}, "run_times": {"this_property": ["Our DFT code, r²SCAN single point with Bader charges (32 atoms, 96 k-points, spin-polarised): 1.9 min on 16 vCPUs (AMD EPYC)."]}}